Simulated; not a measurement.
{"material": "amorphous Si₇₁Sr₁₉Ta₁₀ oxynitride with 33% N", "family": "silicate, aluminate and oxynitride glasses", "design": {"Al": 0, "Mg": 0, "Sr": 19, "La": 0, "Y": 0, "Sc": 0, "Ta": 10, "Ti": 0, "nitrogen": 33}, "nominal_atomic_percent": {"Si": 27.34, "Sr": 7.32, "Ta": 3.85, "O": 41.2, "N": 20.29}, "method": "One small cell of this glass, which a learned potential quenched from the melt. r²SCAN in the DFT code relaxed the atoms without spin, in a cell whose volume the potential had set, and HSE06 was run on the result. A gap lies between a cell's highest filled and lowest empty levels at Γ, so tail and defect states count. The formation energy is from the elements' crystals and O₂ and N₂ molecules, with no correction. The quench is many orders of magnitude faster than any real melt's, and the glass has no hydrogen or pores, so a deposited film may be denser or lighter. This composition may crystallise, unmix or lose nitrogen when it is really melted.", "check_against_measurements": "None of these values has been checked against measurements.", "atoms_in_the_cell": {"N": 17, "O": 34, "Si": 23, "Sr": 6, "Ta": 3}, "shows_crystalline_order": false, "formation_energy_ev_per_atom": -2.327, "r2scan_gap_ev": 2.865, "hse06_gap_ev": 3.832, "relaxation": {"converged": true, "steps": 7, "energy_change_ev": -0.197, "largest_force_left_ev_per_angstrom": 0.072}, "structure_from_the_learned_potential": {"cubic_cell_side_angstrom": 10.509, "positions_angstrom": {"N": [[3.53, 8.211, 0.364], [4.093, 0.483, 0.677], [5.25, 7.937, 4.544], [9.051, 3.317, 8.692], [5.168, 5.943, 6.383], [1.582, 10.144, 1.769], [0.192, 2.058, 2.881], [2.201, 6.02, 0.2], [2.783, 6.981, 4.919], [7.868, 4.565, 6.527], [3.927, 6.114, 2.595], [2.325, 2.434, 1.656], [6.29, 4.232, 8.823], [3.802, 0.487, 7.307], [1.918, 4.316, 3.896], [0.391, 7.173, 8.55], [3.067, 6.952, 7.773]], "O": [[6.493, 7.101, 2.232], [8.913, 8.515, 9.228], [9.566, 0.461, 8.187], [6.581, 1.605, 0.226], [2.923, 9.838, 5.027], [8.825, 8.299, 3.872], [0.088, 1.504, 0.262], [5.806, 10.344, 8.957], [8.344, 5.965, 9.027], [9.488, 6.083, 5.001], [1.243, 6.66, 2.642], [5.159, 2.337, 2.278], [9.952, 6.611, 0.548], [1.525, 9.419, 9.042], [1.496, 2.586, 8.356], [0.189, 3.886, 5.995], [6.462, 9.591, 0.877], [3.755, 9.023, 2.814], [2.758, 4.601, 6.37], [8.85, 0.965, 4.552], [5.324, 8.469, 7.324], [8.911, 3.689, 4.158], [4.946, 5.867, 0.076], [2.221, 2.044, 5.617], [4.367, 3.269, 0.005], [6.316, 5.335, 4.147], [9.861, 8.47, 6.266], [7.889, 2.11, 2.429], [7.455, 7.464, 6.075], [6.315, 0.003, 6.247], [1.068, 10.351, 6.603], [6.696, 4.104, 1.077], [5.642, 3.222, 5.894], [0.363, 4.489, 1.676]], "Si": [[6.621, 2.53, 1.555], [5.838, 7.507, 6.113], [0.853, 5.982, 1.176], [9.271, 4.555, 5.538], [3.145, 9.613, 1.36], [3.683, 6.569, 0.914], [5.24, 10.158, 7.374], [9.12, 2.155, 3.522], [1.256, 3.412, 2.577], [3.915, 2.144, 1.17], [3.61, 8.5, 4.368], [6.207, 4.695, 5.748], [1.752, 3.634, 5.5], [8.879, 7.598, 5.308], [7.874, 4.488, 8.341], [5.709, 0.214, 0.049], [2.546, 0.458, 6.247], [9.532, 7.003, 9.464], [2.464, 5.975, 3.556], [1.062, 1.186, 1.54], [3.421, 6.138, 6.387], [5.476, 6.582, 3.34], [5.617, 4.38, 10.306]], "Sr": [[8.42, 5.707, 2.508], [4.033, 2.946, 7.845], [6.384, 7.823, 9.749], [0.312, 9.873, 4.159], [6.885, 9.62, 3.246], [7.726, 1.741, 6.655]], "Ta": [[10.38, 2.057, 8.965], [10.47, 9.238, 7.967], [2.2, 7.561, 9.231]]}}, "structure_relaxed_by_dft": {"cubic_cell_side_angstrom": 10.509, "positions_angstrom": {"N": [[3.546, 8.23, 0.342], [4.129, 0.496, 0.693], [5.268, 7.932, 4.554], [9.018, 3.305, 8.681], [5.155, 5.946, 6.401], [1.619, 10.136, 1.778], [0.228, 2.05, 2.906], [2.202, 6.034, 0.185], [2.782, 6.99, 4.92], [7.851, 4.565, 6.535], [3.909, 6.141, 2.601], [2.357, 2.433, 1.682], [6.267, 4.244, 8.819], [3.777, 0.479, 7.323], [1.912, 4.319, 3.914], [0.402, 7.156, 8.522], [3.118, 6.991, 7.791]], "O": [[6.491, 7.086, 2.254], [8.931, 8.517, 9.223], [9.593, 0.44, 8.186], [6.585, 1.62, 0.214], [2.954, 9.837, 5.018], [8.771, 8.262, 3.867], [0.101, 1.493, 0.309], [5.809, 10.376, 8.941], [8.327, 5.983, 9.046], [9.473, 6.072, 5.0], [1.228, 6.638, 2.635], [5.202, 2.357, 2.294], [9.963, 6.593, 0.537], [1.547, 9.431, 8.956], [1.441, 2.542, 8.368], [0.177, 3.874, 6.007], [6.472, 9.576, 0.842], [3.807, 9.027, 2.809], [2.739, 4.606, 6.392], [8.845, 0.947, 4.497], [5.331, 8.487, 7.33], [8.916, 3.687, 4.168], [4.953, 5.888, 0.087], [2.209, 2.045, 5.637], [4.369, 3.282, 0.027], [6.294, 5.319, 4.169], [9.855, 8.459, 6.232], [7.929, 2.156, 2.395], [7.452, 7.442, 6.105], [6.289, 0.028, 6.225], [1.064, 10.328, 6.55], [6.7, 4.125, 1.063], [5.614, 3.214, 5.936], [0.391, 4.455, 1.655]], "Si": [[6.643, 2.555, 1.534], [5.833, 7.508, 6.134], [0.86, 5.955, 1.158], [9.265, 4.548, 5.554], [3.183, 9.614, 1.353], [3.682, 6.597, 0.908], [5.23, 10.18, 7.365], [9.135, 2.166, 3.51], [1.279, 3.403, 2.591], [3.949, 2.148, 1.199], [3.637, 8.514, 4.349], [6.178, 4.676, 5.771], [1.743, 3.624, 5.517], [8.861, 7.582, 5.311], [7.861, 4.494, 8.351], [5.733, 0.219, 0.038], [2.545, 0.445, 6.245], [9.542, 7.009, 9.442], [2.444, 5.98, 3.567], [1.103, 1.178, 1.556], [3.407, 6.141, 6.4], [5.47, 6.559, 3.353], [5.604, 4.398, 10.309]], "Sr": [[8.407, 5.735, 2.508], [3.978, 2.924, 7.902], [6.343, 7.85, 9.685], [0.29, 9.835, 4.147], [6.808, 9.611, 3.245], [7.724, 1.736, 6.633]], "Ta": [[10.353, 2.039, 9.014], [10.492, 9.242, 7.931], [2.186, 7.579, 9.217]]}}, "run_times": ["a learned potential's quench at 7 K/ps in LAMMPS, 4 melts to a run, 4 runs (399 to 403 atoms): 3,871 to 4,045 s each on 4 vCPUs (AMD EPYC).", "a learned potential's quench of 6 small cells in LAMMPS (83 atoms): 432 s on 4 vCPUs (AMD EPYC).", "r²SCAN relaxation, 6 runs (78 to 83 atoms): 39 to 71 s each on 16 vCPUs (Intel Xeon).", "r²SCAN single point, 6 runs (78 to 83 atoms): 8 to 17 s each on 16 vCPUs (Intel Xeon).", "HSE06 single point, 6 runs (78 to 83 atoms): 21 to 41 s each on 16 vCPUs (Intel Xeon)."]}